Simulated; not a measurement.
{"material": "P6₃/mmc V₂AlC(0001) on R-3m BaTiF₆(11-20)", "family": "metals on semiconductors and insulators", "design": {"substrate": "BaTiF6", "film": "V2AlC", "fit": 1}, "method": "One abrupt interface between two stoichiometric slabs in vacuum, at 0 K, with the film strained to the substrate. Indices are on the axes of each space group's standard setting. Each crystal was relaxed beforehand in r²SCAN+rVV10 in VASP. The learned potential PET-MAD ranked its faces and endings, and with D3 chose the arrangement, and but for magnetic metals and some other magnets set the film's thinning and inner displacements and each slab's far face, which DFT holds as they are. r²SCAN+rVV10 in our DFT code (PAW, 480 eV, dipole correction) relaxed up to 6 Å on each side of the interface, and the same atoms of each slab alone, for up to three pairs of endings. The values are those of the pair with the highest work of separation less the cost of its two cuts, which is the potential's less what the bare slabs gain in DFT. Band edges are those of the unstrained bulk crystals in HSE06, plus any spin–orbit shift from r²SCAN in VASP, lined up by the atoms' potentials in each slab's middle, and followed to the interface along any field there.", "check_against_measurements": {"summary": "The barriers were compared with published measurements on 249 pairs, whatever face was measured and with a pair's two barriers related by its measured gap, and were 0.45 eV off for electrons and 0.53 for holes (root mean square), with the largest misses on wide gaps. Their differences between two substrates under one metal beat predicting none, though for electrons only narrowly without the gaps of over 5 eV, but those between two metals on one substrate didn't: they were 0.44 eV off against 0.38, though 70% of those measured at 0.2 eV or more had the right sign. The works were compared with those of 62 pairs, mostly from liquid drops on ceramics or glass and then raised by 28% (the median by which the solid metals' calculated surface energies exceed their liquids' measured surface tensions), and were 0.76 J/m² too high on average, most of all on nitrides, SiC and diamond, and their differences were worse than predicting none (1.04 against 0.54 J/m²). The dipole is unchecked. Where two metals' barriers were calculated to differ by 0.65 eV or more, the measured difference was typically a third of that, so a ranking of metals is the calculation's, and may not hold in real contacts. The 25 electron barriers that were calculated at 0.6 eV or less, with 1.5 eV or more for holes, were 0.5 eV too low on average. About a fifth of the library was added after this comparison: most of its magnets, ordered alloys and semimetals, every crystal of over 24 atoms, and those with Pr, Nd or a noble gas. Eleven electron barriers with those metals, seven of them Cr's, were then 0.77 eV off, or 0.43 without Cr on BN, which was 2.2 eV too low. Three more were stopped unfinished.", "properties": {"electron barrier": {"bar": "missed, with an error in a change of substrate of 0.63 eV, against a bar of 0.40 and 1.31 for predicting no change", "least_change_taken_as_resolved": "0.65 eV"}, "hole barrier": {"bar": "missed, with an error in a change of substrate of 0.80 eV, against a bar of 0.40 and 1.71 for predicting no change", "least_change_taken_as_resolved": "0.8 eV"}}, "failed": {"a barrier's change between two metals on one substrate": "an error of 0.44 eV, against a bar of 0.40 and 0.38 for predicting no change", "work of separation": "an error in a change of 1.04 J/m², against a bar of 0.45 and 0.54 for predicting no change"}}, "known_limit": "Against measurements of liquid metals on crystals with a gap, this method's works of separation did worse than predicting no change. They are those of ideal, clean faces, and can be many times the measured ones, above all on diamond, SiC and nitrides.", "warnings": ["Nothing tests how far the two crystals would react in time, or whether this interface could be grown. Other faces, endings or oxygen contents can give very different values."], "caution": "Some of these results are doubtful; see the notes after them.", "substrate": {"formula": "BaTiF6", "space_group": "R-3m", "lattice_lengths_A": [7.346, 7.346, 7.177], "face": "(11-20)", "cells_in_the_ending": 1, "outer_planes_before_relaxing": "F₂, BaTiF₂ at 1.3 Å, F₂ at 2.6 Å", "on_the_relaxed_bare_face": "each element's outermost atom lies at a depth of 0.0 Å for F, 1.2 Å for Ti and 1.4 Å for Ba", "hse06_gap_eV": 6.64, "r2scan_rvv10_gap_without_spin_orbit_coupling_eV": 4.98, "spin_orbit_coupling_included": true, "bare_ionisation_energy_eV": 10.69, "bare_electron_affinity_eV": 4.05}, "film": {"formula": "V2AlC", "space_group": "P6_3/mmc", "lattice_lengths_A": [2.88, 2.88, 13.097], "face": "(0001)", "cells_in_the_ending": 1, "outer_planes_before_relaxing": "V, C at 1.1 Å, V at 2.3 Å", "on_the_relaxed_bare_face": "each element's outermost atom lies at a depth of 0.0 Å for V, 1.1 Å for C and 4.5 Å for Al", "note": "The lattice lengths are the unstrained crystal's, and the bare levels the strained film's.", "bare_work_function_eV": 5.04}, "fit": "9 cells of V₂AlC(0001) on 2 of BaTiF₆(11-20), with [1-100] along [1-10-1], in 60.9 Å² and 152 atoms; the film is strained by −1.8% and −4.1% in the plane and +1.6% along its normal", "values": {"electron_barrier_eV": 0.53, "hole_barrier_eV": 6.1, "work_of_separation_J_per_m2": 1.14, "shortest_distance_across_A": 1.95, "interface_dipole_eV": 0.45}, "standard_errors": {"electron_barrier_eV": 0.2, "hole_barrier_eV": 0.2, "interface_dipole_eV": 0.2}, "definitions": {"electron_barrier_eV": "The substrate's conduction edge less the Fermi level.", "hole_barrier_eV": "The Fermi level less the substrate's valence edge.", "work_of_separation_J_per_m2": "The energy to part the interface into two relaxed slabs, with the film still strained.", "shortest_distance_across_A": "The shortest distance between an atom of the substrate and one of the film.", "interface_dipole_eV": "How far joining raises the film's levels against the substrate's, from where a common vacuum level puts them.", "standard_errors": "Rough allowances for tied endings, a field in a slab, charge in r²SCAN's bands or a semimetal's gap on the k-mesh. They aren't statistical, and leave out the method's own error."}, "search": ["the learned potential PET-MAD, with D3's dispersion, relaxed 32 placings of 2 pairs of endings, and has a work of separation of 1.82 J/m² for this one", "BaTiF₆ ends, before relaxing and in one cell of its face, in F₂, BaTiF₂ at 1.3 Å, F₂ at 2.6 Å", "V₂AlC ends, before relaxing and in one cell of its face, in V, C at 1.1 Å, V at 2.3 Å"], "other_endings": ["in the same DFT with V₂AlC ending in Al, V at 2.1 Å, which ranks 0.56 J/m² behind: electron barrier 0.52 eV, hole barrier 6.12 eV, dipole −0.33 eV and work of separation 0.53 J/m², with a bare work function of 4.24 eV for V₂AlC and Al–F nearest across (its joined cell's furthest atom, of F, moved 0.53 Å; less sure, for charge in r²SCAN's own bands)"], "bonding": "shortest distance across 1.95 Å (V–F, the film's atom first); contacts within 1.17 times their covalent radii and 0.7 Å of both atoms' shortest: V–F 13.1 per nm² at 1.95–2.17 Å, V–Ba 1.6 per nm² at 3.53 Å", "structure": {"cell_A": [[4.869, 0.0, 0.0], [2.182, 12.502, 0.0], [0.0, 0.0, 44.8]], "symbols": "F F Ba Ti F F F F F F Ba Ti F F F F F F Ba Ti F F F F F F Ba Ti F F F F F F Ba Ti F F F F F F Ba Ti F F F F F F Ba Ti F F F F F F Ba Ti F F F F F F Ba Ti F F F F F F Ba Ti F F F F Al V C V Al V C V Al V C V Al V C V Al V C V Al V C V Al V C V Al V C V Al V C V Al V C V Al V C V Al V C V Al V C V Al V C V Al V C V Al V C V Al V C V Al V C V", "substrate_atoms": 80, "positions_from_the_learned_potential_A": [[2.91, 3.91, 7.14], [0.61, 2.34, 7.15], [3.53, 6.25, 8.55], [1.77, 3.13, 8.34], [2.63, 1.44, 8.35], [0.9, 4.81, 8.35], [0.62, 2.49, 9.72], [2.92, 3.76, 9.71], [3.63, 0.62, 10.85], [4.76, 5.63, 10.86], [4.2, 3.13, 12.14], [1.09, 6.25, 12.14], [1.84, 4.53, 12.14], [1.69, 1.72, 12.14], [4.75, 5.63, 13.44], [3.64, 0.62, 13.44], [2.97, 3.74, 14.52], [0.56, 2.51, 14.52], [3.53, 6.25, 15.82], [1.76, 3.13, 15.82], [2.51, 1.41, 15.82], [1.02, 4.84, 15.82], [0.56, 2.51, 17.11], [2.97, 3.74, 17.11], [3.64, 0.62, 18.2], [4.75, 5.63, 18.2], [4.24, 3.09, 19.41], [5.95, 6.26, 19.43], [1.98, 4.63, 19.62], [1.68, 1.71, 19.53], [4.8, 5.49, 20.74], [3.58, 0.67, 20.83], [2.86, 3.76, 23.11], [0.72, 2.41, 22.29], [2.29, 12.48, 23.04], [1.3, 3.27, 23.98], [2.06, 1.42, 24.39], [5.5, 4.96, 23.54], [4.51, 2.4, 24.54], [2.86, 5.66, 25.22], [6.44, 10.16, 7.14], [4.13, 8.59, 7.15], [0.0, 0.0, 8.55], [5.29, 9.38, 8.34], [6.15, 7.69, 8.35], [4.42, 11.06, 8.35], [4.14, 8.74, 9.72], [6.44, 10.01, 9.71], [2.29, 6.87, 10.85], [3.42, 11.88, 10.86], [2.85, 9.38, 12.14], [4.62, 12.5, 12.14], [5.36, 10.78, 12.14], [5.21, 7.97, 12.14], [3.41, 11.88, 13.44], [2.3, 6.87, 13.44], [6.49, 9.99, 14.52], [4.08, 8.76, 14.52], [2.18, 12.5, 15.82], [5.29, 9.38, 15.82], [6.03, 7.66, 15.82], [4.54, 11.1, 15.82], [4.08, 8.76, 17.11], [6.49, 9.99, 17.11], [2.3, 6.87, 18.2], [3.41, 11.88, 18.2], [2.85, 9.43, 19.42], [2.44, 0.0, 19.47], [5.39, 10.81, 19.52], [5.07, 7.9, 19.57], [3.43, 11.83, 20.79], [2.23, 7.09, 20.7], [5.99, 10.34, 22.33], [3.86, 9.06, 22.44], [3.43, 6.35, 22.75], [5.22, 9.34, 23.78], [6.03, 7.72, 23.29], [4.43, 11.11, 24.36], [3.9, 8.1, 24.66], [2.06, 10.02, 24.53], [0.49, 1.44, 37.66], [4.51, 2.82, 35.45], [3.72, 1.43, 34.3], [0.48, 1.42, 33.14], [4.5, 2.8, 30.97], [0.49, 1.42, 28.8], [3.72, 1.43, 27.6], [4.56, 2.82, 26.48], [2.9, 2.83, 37.66], [2.05, 4.21, 35.45], [1.26, 2.81, 34.3], [2.88, 2.81, 33.14], [2.04, 4.19, 30.97], [2.9, 2.79, 28.79], [1.27, 2.81, 27.64], [2.05, 4.23, 26.56], [2.84, 5.61, 37.66], [1.99, 6.98, 35.45], [1.21, 5.59, 34.3], [2.83, 5.59, 33.14], [1.98, 6.97, 30.97], [2.83, 5.58, 28.86], [1.21, 5.6, 27.69], [1.98, 6.95, 26.59], [5.31, 4.22, 37.66], [4.46, 5.6, 35.45], [3.67, 4.2, 34.3], [5.29, 4.2, 33.14], [4.44, 5.58, 30.97], [5.3, 4.19, 28.82], [3.69, 4.19, 27.66], [4.45, 5.57, 26.57], [2.79, 8.38, 37.66], [1.94, 9.76, 35.45], [6.02, 8.37, 34.3], [2.77, 8.37, 33.14], [1.93, 9.74, 30.97], [2.77, 8.39, 28.8], [6.02, 8.38, 27.65], [1.89, 9.75, 26.47], [5.25, 7.0, 37.66], [4.4, 8.37, 35.45], [3.61, 6.98, 34.3], [5.23, 6.98, 33.14], [4.39, 8.36, 30.97], [5.23, 6.99, 28.82], [3.6, 6.97, 27.66], [4.43, 8.35, 26.52], [2.73, 11.16, 37.66], [4.57, 0.04, 35.45], [5.96, 11.15, 34.3], [2.72, 11.15, 33.14], [4.56, 0.02, 30.97], [2.72, 11.14, 28.77], [5.95, 11.14, 27.58], [4.57, 0.05, 26.59], [5.19, 9.77, 37.66], [4.34, 11.15, 35.45], [3.56, 9.76, 34.3], [5.18, 9.76, 33.14], [4.33, 11.13, 30.97], [5.17, 9.78, 28.78], [3.55, 9.76, 27.56], [4.33, 11.17, 26.42], [2.96, 0.05, 37.66], [2.11, 1.43, 35.45], [1.32, 0.04, 34.3], [2.94, 0.03, 33.14], [2.09, 1.41, 30.97], [2.93, 0.03, 28.78], [1.33, 0.04, 27.59], [2.1, 1.46, 26.43]], "relaxed_positions_A": [[2.91, 3.91, 7.14], [0.61, 2.34, 7.15], [3.53, 6.25, 8.55], [1.77, 3.13, 8.34], [2.63, 1.44, 8.35], [0.9, 4.81, 8.35], [0.62, 2.49, 9.72], [2.92, 3.76, 9.71], [3.63, 0.62, 10.85], [4.76, 5.63, 10.86], [4.2, 3.13, 12.14], [1.09, 6.25, 12.14], [1.84, 4.53, 12.14], [1.69, 1.72, 12.14], [4.75, 5.63, 13.44], [3.64, 0.62, 13.44], [2.97, 3.74, 14.52], [0.56, 2.51, 14.52], [3.53, 6.25, 15.82], [1.76, 3.13, 15.82], [2.51, 1.41, 15.82], [1.02, 4.84, 15.82], [0.56, 2.51, 17.11], [2.97, 3.74, 17.11], [3.64, 0.62, 18.2], [4.75, 5.63, 18.2], [4.25, 3.08, 19.5], [5.95, 6.26, 19.45], [1.98, 4.6, 19.62], [1.68, 1.73, 19.52], [4.79, 5.46, 20.75], [3.6, 0.68, 20.84], [2.93, 3.76, 23.03], [0.74, 2.39, 22.25], [2.24, 12.49, 23.08], [1.38, 3.25, 23.92], [2.09, 1.4, 24.31], [5.59, 4.94, 23.47], [4.54, 2.42, 24.49], [2.85, 5.66, 25.18], [6.44, 10.16, 7.14], [4.13, 8.59, 7.15], [0.0, 0.0, 8.55], [5.29, 9.38, 8.34], [6.15, 7.69, 8.35], [4.42, 11.06, 8.35], [4.14, 8.74, 9.72], [6.44, 10.01, 9.71], [2.29, 6.87, 10.85], [3.42, 11.88, 10.86], [2.85, 9.38, 12.14], [4.62, 12.5, 12.14], [5.36, 10.78, 12.14], [5.21, 7.97, 12.14], [3.41, 11.88, 13.44], [2.3, 6.87, 13.44], [6.49, 9.99, 14.52], [4.08, 8.76, 14.52], [2.18, 12.5, 15.82], [5.29, 9.38, 15.82], [6.03, 7.66, 15.82], [4.54, 11.1, 15.82], [4.08, 8.76, 17.11], [6.49, 9.99, 17.11], [2.3, 6.87, 18.2], [3.41, 11.88, 18.2], [2.84, 9.44, 19.57], [2.44, 0.0, 19.48], [5.38, 10.79, 19.52], [5.07, 7.9, 19.59], [3.43, 11.85, 20.83], [2.25, 7.07, 20.71], [6.07, 10.3, 22.23], [3.9, 9.06, 22.33], [3.48, 6.36, 22.77], [5.25, 9.35, 23.7], [6.02, 7.71, 23.21], [4.46, 11.11, 24.26], [3.86, 8.22, 24.59], [2.05, 10.07, 24.48], [0.47, 1.44, 37.65], [4.49, 2.82, 35.44], [3.7, 1.42, 34.29], [0.46, 1.42, 33.13], [4.48, 2.8, 30.96], [0.46, 1.43, 28.78], [3.7, 1.44, 27.58], [4.56, 2.82, 26.42], [2.88, 2.83, 37.65], [2.03, 4.2, 35.44], [1.24, 2.81, 34.29], [2.86, 2.81, 33.13], [2.02, 4.19, 30.96], [2.87, 2.8, 28.76], [1.25, 2.8, 27.63], [2.01, 4.22, 26.54], [2.82, 5.6, 37.65], [1.97, 6.98, 35.44], [1.18, 5.59, 34.29], [2.81, 5.59, 33.13], [1.96, 6.96, 30.96], [2.82, 5.58, 28.83], [1.2, 5.6, 27.68], [1.94, 6.98, 26.58], [5.28, 4.21, 37.65], [4.43, 5.59, 35.44], [3.65, 4.2, 34.29], [5.27, 4.2, 33.13], [4.42, 5.57, 30.96], [5.28, 4.18, 28.8], [3.66, 4.18, 27.63], [4.43, 5.59, 26.59], [2.77, 8.38, 37.65], [1.92, 9.76, 35.44], [6.0, 8.37, 34.29], [2.75, 8.36, 33.13], [1.9, 9.74, 30.96], [2.75, 8.4, 28.76], [5.99, 8.39, 27.64], [1.86, 9.75, 26.43], [5.23, 6.99, 37.65], [4.38, 8.37, 35.44], [3.59, 6.98, 34.29], [5.21, 6.98, 33.13], [4.37, 8.35, 30.96], [5.21, 7.0, 28.8], [3.59, 6.99, 27.64], [4.41, 8.35, 26.47], [2.71, 11.16, 37.65], [4.55, 0.04, 35.44], [5.94, 11.15, 34.29], [2.69, 11.14, 33.13], [4.53, 0.02, 30.96], [2.7, 11.13, 28.75], [5.93, 11.14, 27.57], [4.57, 0.07, 26.59], [5.17, 9.77, 37.65], [4.32, 11.15, 35.44], [3.54, 9.76, 34.29], [5.16, 9.75, 33.13], [4.31, 11.13, 30.96], [5.14, 9.77, 28.75], [3.54, 9.77, 27.51], [4.31, 11.21, 26.42], [2.93, 0.05, 37.65], [2.08, 1.43, 35.44], [1.3, 0.03, 34.29], [2.92, 0.03, 33.13], [2.07, 1.41, 30.96], [2.92, 0.03, 28.77], [1.32, 0.05, 27.61], [2.08, 1.45, 26.41]], "largest_force_eV_per_A": 0.047}, "notes_on_the_results": {"warnings": ["Alone, the slab of BaTiF₆ carries a field, by which its bare levels were moved 0.12 eV.", "The Fermi level has reached r²SCAN's own conduction band, whose carriers hold it back, so the barriers are less sure. The edges are read just behind the relaxed atoms.", "The joined cell has rearranged, moving an atom of F in BaTiF₆ by 2.1 Å, and another search could end elsewhere.", "The crystals have begun to react or mix, and the values include that. These atoms have lost at least half of their shortest bonds to their own crystal, and are bonded to the other: 1 F of BaTiF₆ (from Ti to V)."]}, "run_times": ["structure search with the learned potential PET-MAD and D3 (152 atoms): 205 s on 16 vCPUs (Intel Xeon).", "r²SCAN+rVV10 potentials and edges of a bulk crystal in our DFT code (8 atoms): 5 s on 16 vCPUs (AMD EPYC).", "HSE06 band edges of a bulk crystal in our DFT code (8 atoms): 7 s on 16 vCPUs (AMD EPYC).", "r²SCAN+rVV10 relaxation of a slab in our DFT code, 5 runs (72 to 152 atoms): 72 to 607 s each on 16 vCPUs (AMD EPYC, Intel Xeon).", "r²SCAN+rVV10 single point of a slab in our DFT code, 2 runs (152 atoms): 271 to 472 s each on 60 vCPUs (Intel Xeon).", "r²SCAN+rVV10 single point of a slab in our DFT code, 3 runs (72 to 80 atoms): 98 to 178 s each on 16 vCPUs (Intel Xeon)."]}